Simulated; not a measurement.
{"property": "how strain changes a point defect's energies", "host": "hexagonal La2O3", "formula": "La2O3", "defect": "Cr on a site of La", "symbol": "Cr_La", "method": "Plane-wave PAW DFT, in a supercell of 120 sites with one k-point away from Γ, Gaussian smearing of 0.01 eV and no symmetry, at 0 K and without vibrations, dispersion or spin–orbit coupling. Each charge starts from its own lowest site, structure and spin, which a search of many sites, rebonded shapes and random moves had found in r²SCAN and HSE06, without strain. HSE06 relaxed the atoms to 0.005 eV/Å without strain, and to 0.01 at each strain of the series. DD-r²SCAN and r²SCAN each moved the atoms again, without strain. Each method has its own lattice and elastic constants, and its cutoff's middle is 510 eV in HSE06, 570 eV in DD-r²SCAN and 570 eV in r²SCAN. DD-r²SCAN is a dielectric-dependent global hybrid on r²SCAN, whose 22.5% of exact exchange is the inverse of r²SCAN's optical permittivity. Each relaxed cell was searched for lower electronic states, with an open shell's net spin held. A strained one starts from the unstrained structure and magnetic order, so another form may come lower under strain. Dipoles come from the stress less the perfect supercell's, averaged over the defect's own symmetry. Charged formation energies have Kumagai and Oba's correction, with r²SCAN's static permittivity and its slope in the strain. Their dipoles take the band edge's own slope, in place of the program's estimated offset.", "known_error": "Against measurements, and as a share of their mean size, HSE06 missed the volumes of 12 dopants in Si, Ge, GaAs and diamond by 20% on average, the pressure shifts of 16 levels in Si, Ge, GaAs and InP by 19%, and the traceless dipoles of 6 defects in Si and diamond by 26%, with every clear sign right. Most of those levels' shifts are largely the band's own. No other host was checked, and so no oxide or nitride.", "definitions": "Strain and stress are positive in tension. The conventional cell's a lies along x and its b in the plane of x and y, and tensors are listed as xx, yy, zz, yz, xz and xy. The elastic dipole is minus the formation energy's slope in the strain, with the atoms' chemical potentials fixed. The relaxation volume is that energy's slope in the pressure, where 1 Å³ is 6.24 meV/GPa. It's the crystal's change of volume at a fixed number of sites. An atom's listed neighbours are only its nearest, and may leave out bonds that are over about a tenth longer. A charged defect's values depend on where its electrons go, and have the Fermi level tied to the valence band's top unless they name the conduction band. Where a strain splits either edge, dipoles and slopes take its mean, while the series takes the highest valence state and the lowest conduction one. In this host two valleys of the valence band's top are nearly level, so its slope is a blend of theirs. Under biaxial strain the crystal is a film on the named plane with a free face, and under uniaxial stress a bar along the named direction with free sides, both by linear elasticity. Slopes are for the printed orientation under each equivalent plane or direction. The series takes at each sign the one that lowers the energy most, as if the defect could turn. Each charge is oriented and turned by itself, so the difference of two charges' printed slopes needn't be a level's. The values hold only for the printed form and its copies under the host's symmetry. Any form on an unlike site or along an unlike bond wasn't strained, though it can lie close in energy and have slopes of the other sign.", "notes": ["By the search it can also take the charge -3, +2, +3 and +4, at which it wasn't strained.", "All the methods share a supercell and k-point that needn't have the host's symmetry. Where an unpaired electron has nearly equal orbitals to choose from, that can pick one or turn the dipole."], "host_crystal": {"space_group": "P-3m1", "a_b_c_Å": {"HSE06": [3.919, 3.919, 6.139], "DD-r²SCAN": [3.923, 3.923, 6.111], "r²SCAN": [3.935, 3.935, 6.127]}, "volume_per_atom_Å3": {"HSE06": 16.33, "DD-r²SCAN": 16.29, "r²SCAN": 16.43}, "bulk_modulus_GPa": {"HSE06": 117, "DD-r²SCAN": 121, "r²SCAN": 116}, "elastic_constants_in_HSE06_GPa": {"C11": 215, "C12": 127, "C13": 83, "C14": 35, "C24": -35, "C33": 138, "C44": 63, "C56": 35, "C66": 44}, "band_gap_eV": {"HSE06": 5.28, "DD-r²SCAN": 6.05, "r²SCAN": 4.23}, "gap_under_pressure_meV_per_GPa": {"HSE06": 5.2, "DD-r²SCAN": 3.0, "r²SCAN": 1.8}, "dipole_to_add_per_unit_charge_for_the_conduction_band_in_HSE06_eV": [3.6, 3.6, -1.3, 0.0, 0.0, 0.0]}, "states": [{"charge": 1, "net_spin_μB": 2, "structure_in_HSE06": {"point_group_within_0.04_Å": "m", "in_words": "One Cr has 4 O at 1.76 to 1.81 Å, and lies 0.77 Å from a site of La, which in the perfect crystal has 7 neighbours at a mean 2.53 Å. The host's other largest moves are O by 0.51 Å, O by 0.51 Å, O by 0.51 Å and O by 0.36 Å. The largest moments, in μB, are 1.81 on Cr.", "nearest_atoms_Å": ["Cr 0.00 0.00 0.00", "O 1.52 0.88 0.16", "O 0.00 -1.76 0.17", "O -1.52 0.88 0.16", "O 0.00 0.00 -1.81", "O 0.00 2.61 2.36"]}, "Bader_charges_and_volumes_in_HSE06": "Cr +2.01 e and 9.0 Å³; the perfect host's La +2.13 e and 18.6 Å³; the perfect host's O -1.42 e and 14.8 Å³", "elastic_dipole_eV": {"HSE06": [-7.1, -7.3, 3.8, 0.1, 0.0, 0.0], "DD-r²SCAN": [-8.9, -8.9, 3.0, 0.0, 0.0, 0.0], "r²SCAN": [-8.8, -8.9, 3.3, 0.1, 0.0, 0.0]}, "relaxation_volume_Å3": {"HSE06": -0.6, "DD-r²SCAN": -1.8, "r²SCAN": -1.6}, "relaxation_volume_with_the_Fermi_level_at_the_conduction_band_Å3": {"HSE06": 0.2, "DD-r²SCAN": -1.3, "r²SCAN": -1.3}, "slopes_of_the_formation_energy": {"meV_per_%_of_biaxial_strain": {"(0 0 1)": {"HSE06": 190, "DD-r²SCAN": 217, "r²SCAN": 220}}, "meV_per_%_of_strain_under_uniaxial_stress": {"[1 0 0], [1 1 0], [0 1 0]": {"HSE06": 32, "DD-r²SCAN": 42, "r²SCAN": 42}}}}, {"charge": 0, "net_spin_μB": 3, "structure_in_HSE06": {"point_group_within_0.04_Å": "m", "in_words": "One Cr has 4 O at 1.86 to 1.93 Å, and lies 0.71 Å from a site of La, which in the perfect crystal has 7 neighbours at a mean 2.53 Å. The host's other largest moves are O by 0.39 Å, O by 0.38 Å, O by 0.34 Å and O by 0.31 Å. The largest moments, in μB, are 2.69 on Cr.", "nearest_atoms_Å": ["Cr 0.00 0.00 0.00", "O 0.01 0.00 -1.86", "O 1.72 0.85 0.07", "O 0.12 -1.92 0.06", "O -1.67 0.97 0.04", "O 0.05 2.53 2.29", "O 2.29 -1.32 2.35"]}, "Bader_charges_and_volumes_in_HSE06": "Cr +1.81 e and 10.7 Å³", "elastic_dipole_eV": {"HSE06": [-6.5, -8.0, 0.8, -0.3, 0.6, -1.3], "DD-r²SCAN": [-7.8, -9.3, -0.1, -0.3, 0.5, -1.3], "r²SCAN": [-7.5, -8.9, -0.2, -0.3, 0.5, -1.3]}, "relaxation_volume_Å3": {"HSE06": -3.1, "DD-r²SCAN": -4.3, "r²SCAN": -4.3}, "slopes_of_the_formation_energy": {"meV_per_%_of_biaxial_strain": {"(0 0 1)": {"HSE06": 155, "DD-r²SCAN": 170, "r²SCAN": 162}}, "meV_per_%_of_strain_under_uniaxial_stress": {"[1 0 0], [0 1 0]": {"HSE06": 11, "DD-r²SCAN": 18, "r²SCAN": 17}, "[1 1 0]": {"HSE06": 58, "DD-r²SCAN": 62, "r²SCAN": 59}}}}, {"charge": -1, "net_spin_μB": 4, "structure_in_HSE06": {"point_group_within_0.04_Å": "1", "in_words": "One Cr has 4 O at 1.99 to 2.12 Å, and lies 0.95 Å from a site of La, which in the perfect crystal has 7 neighbours at a mean 2.53 Å. The host's other largest moves are O by 0.34 Å and O by 0.33 Å. The largest moments, in μB, are 3.58 on Cr.", "nearest_atoms_Å": ["Cr 0.00 0.00 0.00", "O 1.22 1.56 -0.21", "O -0.74 -1.83 -0.23", "O -0.64 0.37 -1.91", "O 1.12 -0.65 1.68", "O -0.73 2.98 2.07", "O -2.95 -0.90 2.06"]}, "Bader_charges_and_volumes_in_HSE06": "Cr +1.40 e and 13.9 Å³", "elastic_dipole_eV": {"HSE06": [0.9, 1.7, -3.2, 1.9, -3.5, 0.6], "DD-r²SCAN": [0.0, 1.0, -4.2, 2.0, -3.6, 0.8], "r²SCAN": [0.6, 1.4, -4.9, 2.0, -3.5, 0.6]}, "relaxation_volume_Å3": {"HSE06": -2.0, "DD-r²SCAN": -3.3, "r²SCAN": -3.8}, "relaxation_volume_with_the_Fermi_level_at_the_conduction_band_Å3": {"HSE06": -2.9, "DD-r²SCAN": -3.8, "r²SCAN": -4.1}, "slopes_of_the_formation_energy": {"meV_per_%_of_biaxial_strain": {"(0 0 1)": {"HSE06": -65, "DD-r²SCAN": -63, "r²SCAN": -83}}, "meV_per_%_of_strain_under_uniaxial_stress": {"[1 0 0], [0 1 0]": {"HSE06": 13, "DD-r²SCAN": 12, "r²SCAN": 6}, "[1 1 0]": {"HSE06": -59, "DD-r²SCAN": -60, "r²SCAN": -60}}}}], "levels": [{"transition": "(+1/0)", "above_the_valence_band_eV": {"HSE06": 2.86, "DD-r²SCAN": 3.07, "r²SCAN": 2.46}, "growth_of_its_distance_from_the_valence_band_meV_per_GPa": {"HSE06": -16, "DD-r²SCAN": -16, "r²SCAN": -17}, "growth_of_its_distance_from_the_conduction_band_meV_per_GPa": {"HSE06": 21, "DD-r²SCAN": 19, "r²SCAN": 19}}, {"transition": "(0/-1)", "above_the_valence_band_eV": {"HSE06": 3.01, "DD-r²SCAN": 3.5, "r²SCAN": 2.52}, "growth_of_its_distance_from_the_valence_band_meV_per_GPa": {"HSE06": 7, "DD-r²SCAN": 6, "r²SCAN": 3}, "growth_of_its_distance_from_the_conduction_band_meV_per_GPa": {"HSE06": -2, "DD-r²SCAN": -3, "r²SCAN": -1}}], "agreement_of_the_methods": "Each of the defect's volumes and slopes has 3 methods. Of the 16 that aren't close to zero, they differ on the sign of 1 (the volume of the charge +1 at the conduction band), and their range is a median 26% of the largest size. They agree on the order of the charges' volumes.", "series_in_HSE06": {"hydrostatic_pressure": {"volume_change_%": [-1.5, 0.0, 1.5], "pressure_GPa": [1.81, 0.0, -1.7], "band_gap_eV": [5.284, 5.28, 5.272], "charge_+1": {"change_in_formation_energy_meV": [-12, 0, -8], "the_same_at_the_conduction_band_meV": [-8, 0, -15], "mean_distance_from_Cr_to_its_4_nearest_O_Å": [1.776, 1.777, 1.778]}, "charge_0": {"change_in_formation_energy_meV": [-44, 0, 24], "mean_distance_from_Cr_to_its_4_nearest_O_Å": [1.907, 1.908, 1.909]}, "charge_-1": {"change_in_formation_energy_meV": [-34, 0, 18], "mean_distance_from_Cr_to_its_4_nearest_O_Å": [2.033, 2.038, 2.042]}, "(+1/0)_above_the_valence_band_eV": [2.827, 2.859, 2.89], "(0/-1)_above_the_valence_band_eV": [3.023, 3.013, 3.007]}, "biaxial_strain_on_(0 0 1)": {"strain_%": [-2.0, -1.0, 0.0, 1.0, 2.0], "stress_GPa": [-5.24, -2.52, 0.0, 2.3, 4.39], "volume_change_per_unit_strain": 0.79, "band_gap_eV": [5.377, 5.353, 5.28, 5.163, 5.05], "rise_of_the_valence_top_beyond_its_mean_slope_meV": [62, 15, 0, 29, 56], "charge_+1": {"change_in_formation_energy_meV": [-393, -193, 0, 194, 337], "the_same_at_the_conduction_band_meV": [-296, -120, 0, 78, 107], "mean_distance_from_Cr_to_its_4_nearest_O_Å": [1.769, 1.773, 1.777, 1.78, 1.782]}, "charge_0": {"change_in_formation_energy_meV": [-362, -168, 0, 141, 249], "mean_distance_from_Cr_to_its_4_nearest_O_Å": [1.894, 1.901, 1.908, 1.914, 1.919]}, "charge_-1": {"change_in_formation_energy_meV": [16, 38, 0, -107, -238], "mean_distance_from_Cr_to_its_4_nearest_O_Å": [2.044, 2.04, 2.038, 2.037, 2.036]}, "(+1/0)_above_the_valence_band_eV": [2.89, 2.884, 2.859, 2.805, 2.771], "(0/-1)_above_the_valence_band_eV": [3.391, 3.219, 3.013, 2.766, 2.526], "notes": ["At +1% and +2%, the two levels of the charge 0 are in reverse order, so it isn't stable at any Fermi level there."]}, "uniaxial_stress_along_[1 0 0]_unless_another_is_named": {"strain_%": [-1.0, 0.0, 1.0], "stress_GPa": [-0.83, 0.0, 0.81], "volume_change_per_unit_strain": 0.13, "band_gap_eV": [5.257, 5.28, 5.249], "rise_of_the_valence_top_beyond_its_mean_slope_meV": [35, 0, 14], "charge_+1": {"change_in_formation_energy_meV": [-1, 0, 41], "the_same_at_the_conduction_band_meV": [-24, 0, 10], "mean_distance_from_Cr_to_its_4_nearest_O_Å": [1.776, 1.777, 1.777]}, "charge_0": {"direction": ["[1 1 0]", null, "[1 0 0]"], "change_in_formation_energy_meV": [-62, 0, -7], "mean_distance_from_Cr_to_its_4_nearest_O_Å": [1.907, 1.908, 1.911]}, "charge_-1": {"direction": ["[1 0 0]", null, "[1 1 0]"], "change_in_formation_energy_meV": [-52, 0, -78], "mean_distance_from_Cr_to_its_4_nearest_O_Å": [2.039, 2.038, 2.04]}, "(+1/0)_above_the_valence_band_eV": [2.798, 2.859, 2.811], "(0/-1)_above_the_valence_band_eV": [3.024, 3.013, 2.942]}}, "run_times": ["HSE06 relaxation and search for lower states of the perfect supercell, in the DFT code (120 atoms): 48 s on one H200.", "HSE06 relaxation and search for lower states, in the DFT code, 3 runs (120 atoms): 1,338 to 2,887 s each on 16 vCPUs (Intel Xeon).", "HSE06 relaxations and searches for lower states under strain of the perfect supercell, in the DFT code, 4 runs (120 atoms): 49 to 87 s each on one H200.", "HSE06 relaxations and searches for lower states under strain, in the DFT code, 3 runs (120 atoms): 7,315 to 18,780 s each on 16 vCPUs (AMD EPYC, Intel Xeon).", "DD-r²SCAN relaxation and search for lower states of the perfect supercell, in the DFT code (120 atoms): 39 s on one H200.", "DD-r²SCAN relaxation and search for lower states, in the DFT code, 3 runs (120 atoms): 56 to 70 s each on one H100.", "r²SCAN relaxation and search for lower states of the perfect supercell, in the DFT code (120 atoms): 177 s on 8 vCPUs (AMD EPYC).", "r²SCAN relaxation and search for lower states, in the DFT code, 3 runs (120 atoms): 594 to 1,247 s each on 8 vCPUs (Intel Xeon)."]}